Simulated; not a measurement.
{"formula": "La21Cr8C12Sb7", "space_group": "Fm-3m", "property": "orbital make-up of the electronic states", "method": {"name": "r²SCAN, with Löwdin's projections of the states", "program": "our DFT code", "known_error": "In our tests on 61 crystals, our DFT code and VASP agreed within 0.05 eV on a centre and 1 point on a share nine times in ten, but another choice of orbitals often changes a share by 10 to 60% of itself, and typically moves a centre by 0.1 eV, or by 0.3 for an early metal's d and 0.7 for a metal's p."}, "notes": ["Our DFT code projects the states on free atoms' orbitals, made orthogonal by Löwdin's method, and our own script averages over energy, so counts and shares are approximate.", "The values leave out spin–orbit coupling.", "The remaining notes are on the crystal's structure and ground state.", "r²SCAN can give a metal moments that are too large, or that the real one lacks, and can choose the wrong order."], "caution": "The crystal's structure or ground state is in some doubt; see the notes after the results.", "structure": {"cell": {"a": 16.569}, "sites": [["La", "4a", 0, 0, 0], ["La", "32f", 0.1351, 0.1351, 0.1351], ["La", "48i", 0.5, 0.1702, 0.1702], ["Cr", "32f", 0.3041, 0.3041, 0.3041], ["C", "48g", 0.1054, 0.25, 0.25], ["Sb", "4b", 0.5, 0.5, 0.5], ["Sb", "24e", 0.2091, 0, 0]], "relaxed_in": "r²SCAN", "starting_structure": "a guess, made by putting other elements into another crystal's structure, and relaxing or resizing it with learned potentials"}, "values": {"filled_shells": null, "shares_at_the_fermi_level_percent": null}, "ground_state": {"method": "r²SCAN", "program": "our DFT code", "energy_above_hull_meV_per_atom": 0, "magnetic_order": "ferrimagnetic", "kind_of_order_is_decided_in_this_method": false}, "notes_on_the_results": {"notes": ["A run for this analysis departs from the ground state's: a moment differs by 0.40 μB. So one of the two isn't converged, or they are in different states. For that reason its figures, which follow, don't count as the crystal's values. Filled states per atom, of the shells that this analysis covers, with their centre, and in brackets their mean energies around the 10% and the 90% mark: La 5d, 2.1 electrons at −2.28 eV (−7.31 to −0.36); La 4f, 0.2 electrons at −2.01 eV (−5.60 to −0.31); Cr 3d, 4.9 electrons at −2.45 eV (−5.48 to −0.48); C 2p, 3.1 electrons at −2.94 eV (−4.11 to −1.60); Sb 5s, 1.5 electrons at −9.22 eV (−9.46 to −8.71); Sb 5p, 3.8 electrons at −2.41 eV (−3.37 to −1.67). Energies are from the Fermi level, and states are counted down to −12 eV, or −17 for La 5d, Cr 3d, C 2p, Sb 5s and Sb 5p. A shell may have gaps between its marks, and a little weight in a distant band can pull either one far out. The d shell of La is wide enough to take in part of its neighbours' states, so its count can be too high. The f shell of La is empty in the free atom, so what is counted in it is mixed in from other states, and depends much on the projection.", "A run for this analysis departs from the ground state's: a moment differs by 0.40 μB. So one of the two isn't converged, or they are in different states. For that reason its figures, which follow, don't count as the crystal's values. States at the Fermi level, per eV and per atom of each element: La 5d 0.896, La 4f 0.082, Cr 3d 0.850, C 2p 0.099, Sb 5s 0.006 and Sb 5p 0.077. So the states there are 61% La 5d, 6% La 4f, 22% Cr 3d, 4% C 2p, 2% Sb 5p and 5% in other orbitals. The d shell of La is wide enough to take in part of its neighbours' states, so its share can be too high. The f shell of La is empty in the free atom, so its share depends much on the projection. All the states, of both spins, per eV and atom: 0.640 at the Fermi level. Below it they average 0.386 over 0.3 eV and 0.477 over 1.5 eV, and above it 0.753 and 1.008. Within 1.5 eV of the Fermi level, and averaged over about 0.1 eV, that density is highest (2.10) at +1.30 eV. Unaveraged, it is under 0.002, as in a gap or a very light band, from about −1.03 to −0.78 eV.", "The remaining notes are on the crystal's structure and ground state.", "The magnetic order is undecided, since the runs disagree on how the lowest states rank.", "In its magnetic order, a distortion shifts atoms by up to 0.01 Å, which is averaged out in the structure that is given."]}, "run_times": {"this_property": ["Our DFT code, r²SCAN single point with density of states (48 atoms, 4×4×4 k-mesh, 7×7×7 k-mesh for the density of states, spin-polarised): 21 min on 16 vCPUs (Intel Xeon).", "Our DFT code, r²SCAN single point with density of states (48 atoms, 6×6×6 k-mesh, 7×7×7 k-mesh for the density of states, spin-polarised): 15 min on 32 vCPUs (Intel Xeon).", "Together these used 14 vCPU-hours."]}}